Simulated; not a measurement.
{"formula": "FrNaHgF6", "space_group": "P312", "property": "orbital make-up of the electronic states", "method": {"name": "r²SCAN, with Löwdin's projections of the states", "program": "our DFT code", "known_error": "In our tests on 61 crystals, our DFT code and VASP agreed within 0.05 eV on a centre and 1 point on a share nine times in ten, but another choice of orbitals often changes a share by 10 to 60% of itself, and typically moves a centre by 0.1 eV, or by 0.3 for an early metal's d and 0.7 for a metal's p."}, "notes": ["Our DFT code projects the states on free atoms' orbitals, made orthogonal by Löwdin's method, and our own script averages over energy, so counts and shares are approximate.", "A shell's centre is the mean energy of the middle 80% of its filled states, over all its element's atoms, and its marks are the means around their 10% and 90% points. Its count includes its share of the bonds, so a formally empty shell has one too.", "What a shell has below the lowest energy that is counted, as in the 2s bands of N, O and F, is left out, so its count can be short.", "Energies are from the valence-band top, and states are counted down to −12 eV, or −17 for Hg 5d. A shell may have gaps between its marks, so its centre is a mean and needn't be a level. Weight in a distant band can pull a mark far out, and the centre too.", "The shares of the highest filled and the lowest empty state are means over any states that are degenerate with them. Those within 0.3 eV can differ, since a flatter band nearby can outweigh that state.", "The rest of the states lies in shells that aren't named, such as most elements' outer s, or in no orbital, as between the atoms. Most metals' empty p shells aren't projected on, so their neighbours' counts and shares take in part of that weight.", "These states are calculated without spin–orbit coupling, which would split Hg 5d.", "The remaining notes are on the crystal's structure and ground state.", "Nearly all the compounds of Fr from which the hull is built are copies of like elements' compounds, so a missing competing phase is likelier than usual.", "The gap of a halide in r²SCAN is typically 25 to 35% too narrow, by our tests.", "With spin–orbit coupling a gap in r²SCAN is usually too narrow, so it needn't be nearer the real one than the gap without.", "r²SCAN can choose the wrong magnetic order, or give one to a crystal that really has none."], "structure": {"cell": {"a": 5.871, "c": 6.554}, "sites": [["Fr", "1a", 0, 0, 0], ["Na", "1d", "1/3", "2/3", 0.5], ["Hg", "1f", "2/3", "1/3", 0.5], ["F", "6l", 0.3879, 0.0288, 0.6792]], "relaxed_in": "r²SCAN", "starting_structure": "a guess, made by putting other elements into another crystal's structure, with its cell estimated from like compounds, by learned potentials and a fit to DFT's volumes"}, "values": {"filled_shells": {"Hg 5d": {"electrons_per_atom": 9.3, "centre_eV": -5.42, "lower_mark_eV": -6.5, "upper_mark_eV": -1.6}, "F 2p": {"electrons_per_atom": 5.6, "centre_eV": -1.7, "lower_mark_eV": -4.2, "upper_mark_eV": -0.8}}, "shares_within_0.3_eV_of_the_valence_band_top_percent": {"F 2p": 69, "Hg 5d": 28, "the rest": 3}, "shares_within_0.3_eV_of_the_conduction_band_bottom_percent": {"F 2p": 69, "Hg 5d": 28, "the rest": 3}, "shares_of_the_highest_filled_state_percent": {"F 2p": 69, "Hg 5d": 27, "the rest": 4}, "shares_of_the_lowest_empty_state_percent": {"F 2p": 69, "Hg 5d": 29, "the rest": 3}}, "ground_state": {"method": "r²SCAN", "program": "our DFT code", "energy_above_hull_meV_per_atom": 22, "magnetic_order": "antiferromagnetic"}, "run_times": {"this_property": ["Our DFT code, r²SCAN single point with density of states (18 atoms, 75 k-points, 605-point k-mesh for the density of states, spin-polarised): 54 s on 16 vCPUs (Intel Xeon)."]}}